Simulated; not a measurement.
{"property": "local vibrational modes of a defect", "host": "monoclinic HfO₂", "formula": "HfO2", "defect": "P on a site of O", "symbol": "P_O", "charge": "+1", "space_group_of_the_host": "P2_1/c", "series": ["Local modes of an atom on a site of O in monoclinic HfO₂", "Local modes of P_O in monoclinic HfO₂, by charge", "Local modes of P_O(+1) across hosts"], "method": "Every value is calculated by DFT, and not measured, in the plane-wave PAW program VASP 6.6.1, and is in the meta-GGA r²SCAN unless it's under another method's name. The cell has 96 sites, on the lattice of r²SCAN in our DFT code, with one mean-value k-point, a cutoff of 500 eV and the PAW files Hf_sv_GW, O_GW_new and P_GW. Its charge has a uniform background, and its forces no correction for that. Each run began with a rough one in PBEsol, from neutral atoms, whose mismatch in charge can set off a BRMIX warning there. The form and spin that it starts from were the lowest at this charge in HSE06, in a search of many sites, shapes and spins in our DFT code, in which this charge is stable for some Fermi levels. That leaves out states whose carrier spreads into the host's bands. Such a search misses a lower form in about 4% of cases. r²SCAN relaxed that start, and moved the light atom (P#1) by ±0.02 Å along three axes. The other force constants began as the perfect supercell's in r²SCAN, with guessed springs for new bonds. Those that a local mode needs were then calculated, by further moves along it, until at least 95% of it lay along calculated moves. That analysis is by our own code. To compare methods, the screened hybrid HSE06 and the GGAs PBEsol and RPBE were each set to relax the defect in that cell, and to move one light atom there along its stiffest axis. All keep that one lattice. Each method's own would change its values. There is no dispersion term, spin–orbit coupling, temperature or zero-point expansion of the lattice.", "lab_check": "For modes of heavier atoms, r²SCAN passed a check against 45 measured lines in semiconductors, with none in an oxide. It found no mode for one. Its harmonic values of the rest were 2.0% off on average and 9% at worst, and its changes between defects in one host were 8% off, with the right sign in 269 of the 270 that were over 3%. HSE06 was about 2% off, and PBEsol and RPBE 3 to 4% too low. Over both H and heavier atoms, 45 isotope shifts were 4.6% off. Most of the measured lines were read in abstracts, reviews and tables, and no mode in a gap of the host's bands was among them.", "known_error": "In 95 defects in oxides, nitrides and other crystals with wide gaps, a cell of about twice this size changed local modes by 0.5% on average and 2.6% at most, but for one that relaxed otherwise. A 2×2×2 k-mesh changed those of about 120 defects by 0.2% on average and 3% at most. Harder PAW files at 950 eV changed 115 defects' modes by 0.5% on average and 7% at most. Moving every atom changed three defects' by at most 0.2%. A mode near a band's edge can count as local in one cell and not in another, and one can be missed if it's weakly localised, above all in a gap, or if it lies mostly on a displaced neighbour. Under 1,000 cm⁻¹ HSE06's values, which come from its forces, are now and then rough. ", "definitions": "A local mode here lies outside the perfect crystal's phonon bands (over 1% above their top, or in a gap and 2.5% clear of them), and has at least 30% of its kinetic energy on the light atoms and their neighbours. The defect's other atoms may have modes of their own, which are given apart, and only where they were calculated and lie over 2% above the bands. The point group is that of the atoms within about 3 Å of the defect, to 0.05 Å. Modes that it makes degenerate are given as one, at their mean, since the cell's shape and its k-points can split them, and can lower the point group too. Wavenumbers are harmonic unless they're called anharmonic, and are for each element's commonest isotope. Whether a mode shows in infrared absorption or Raman scattering isn't calculated. A light atom's force constants and own wavenumbers are with every other atom held, along its three principal axes, and aren't lines of a spectrum. Its quartiles are those of the wavenumbers among which its kinetic energy along that axis is shared once all atoms move. Inside the host's bands these are rough, since they rest mostly on the perfect crystal's force constants, and are no sharp lines. A small v is a vacancy.", "structure_in_r²SCAN": {"shape": "One P lies between the sites, with 1 O at 1.78 Å and 3 Hf at 2.48 to 2.55 Å. A 3-fold site of O is empty, 1.33 Å from the P.", "point_group": "C1", "atoms_Å": {"P#1": "0.000 0.000 0.000", "O#2": "-0.137 -1.253 1.250", "Hf#3": "-1.136 -2.132 -0.541", "Hf#4": "2.193 0.701 -0.926", "Hf#5": "-1.451 0.318 2.078"}, "largest_force_left_eV/Å": 0.01}, "electrons_in_r²SCAN": {"net_spin_μB": 0, "least_gap_within_one_spin_at_the_k_point_eV": 2.71, "energies_of_other_net_spins_above_it_unrelaxed_eV": {"2 μB": 2.26}}, "top_of_the_host's_phonon_bands_in_r²SCAN": "820 cm⁻¹, from the force constants of a perfect cell of 144 sites. Those lack the long-range field of the longest longitudinal optical waves, which may lie higher, or in a gap. Without that field a gap among the optical bands can also close, and a mode in it then isn't listed.", "local_modes": "In r²SCAN none was found about P#1, whose motion is shared among the host's own modes, or only weakly localised.", "light_atoms_in_r²SCAN": [{"atom": "P#1", "neighbours_Å": {"O#2": 1.775, "Hf#3": 2.476, "Hf#4": 2.482, "Hf#5": 2.554}, "principal_axes": [{"axis": "-0.72 -0.47 0.51", "force_constant_eV/Å²": 26.8, "own_wavenumber_cm⁻¹": 485, "quartiles_cm⁻¹": [410, 490, 550]}, {"axis": "0.50 -0.86 -0.08", "force_constant_eV/Å²": 14.4, "own_wavenumber_cm⁻¹": 355, "quartiles_cm⁻¹": [290, 340, 360]}, {"axis": "-0.48 -0.20 -0.86", "force_constant_eV/Å²": 10.2, "own_wavenumber_cm⁻¹": 299, "quartiles_cm⁻¹": [180, 250, 340]}]}], "own_wavenumber_of_P#1_along_its_stiffest_axis": {"by_method_cm⁻¹": {"r²SCAN": 485, "HSE06": 491, "PBEsol": 468, "RPBE": 469}, "methods'_range_as_%_of_their_mean": 4.7}, "bonds_by_method_Å": {"P#1–O#2": {"r²SCAN": 1.775, "HSE06": 1.763, "PBEsol": 1.79, "RPBE": 1.808}}, "host_crystal": {"primitive_cell_Å": ["5.1136 0.0000 -0.0068", "0.0000 5.1816 0.0000", "-0.8647 0.0000 5.2237"], "supercell_matrices": {"96 sites": [[0, 0, -2], [2, 0, 1], [-1, -2, 0]]}}, "run_times": ["r²SCAN relaxation, force constants and local modes, in VASP, in the small cell (96 atoms): 2,984 s on 16 vCPUs (AMD EPYC).", "HSE06 relaxation and displacements, in VASP, in the small cell (96 atoms): 4,753 s on 32 vCPUs (Intel Xeon).", "PBEsol relaxation and displacements, in VASP, in the small cell (96 atoms): 551 s on 16 vCPUs (AMD EPYC).", "RPBE relaxation and displacements, in VASP, in the small cell (96 atoms): 1,149 s on 16 vCPUs (AMD EPYC).", "r²SCAN single point at another spin, in VASP, in the small cell (96 atoms): 192 s on 32 vCPUs (AMD EPYC)."]}